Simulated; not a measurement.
{"material": "F-43m ScNiBi(110) on Fm-3m MgO(100)", "family": "junctions of semiconductors and insulators", "design": {"substrate": "MgO", "film": "ScNiBi", "fit": 1}, "method": "One abrupt interface between two stoichiometric slabs in vacuum, at 0 K, with the film strained to the substrate. Indices are on the axes of each space group's standard setting. Each crystal was relaxed beforehand in r²SCAN+rVV10 in VASP. The learned potential PET-MAD ranked its faces and endings, and with D3 chose the arrangement, and but for magnetic metals and some other magnets set the film's thinning and inner displacements and each slab's far face, which DFT holds as they are. r²SCAN+rVV10 in our DFT code (PAW, 480 eV, dipole correction) relaxed up to 6 Å on each side of the interface, and the same atoms of each slab alone, for up to three pairs of endings. The values are those of the pair with the highest work of separation less the cost of its two cuts, which is the potential's less what the bare slabs gain in DFT. Band edges are those of the unstrained bulk crystals in HSE06, plus any spin–orbit shift from r²SCAN in VASP, lined up by the atoms' potentials in each slab's middle, and followed to the interface along any field there.", "check_against_measurements": {"summary": "The valence offsets were compared with published measurements on 103 pairs, whatever face was measured, and the conduction offsets on 40, many of them derived from measured gaps. They were 0.91 and 0.93 eV off (root mean square). Half of the valence offsets were within 0.38 eV, but 19 missed by over 1 eV, and the worst by 3.9 eV. Sorted afterwards, those with a face that is said to be made neutral by a partly filled plane, or with a warning of a field, did no better than predicting no change, and those with a gap of over 6 eV were about 1.2 eV off. The work and the dipole are unchecked. About a fifth of the library was added after this comparison: most of its magnets, ordered alloys and semimetals, every crystal of over 24 atoms, and those with Pr, Nd or a noble gas.", "properties": {"valence offset": {"bar": "missed, with a mean error in a change of 0.92 eV, against a bar of 0.35 and 1.76 for predicting no change", "least_change_taken_as_resolved": "0.95 eV"}, "conduction offset": {"bar": "missed, with a mean error in a change of 0.70 eV, against a bar of 0.35 and 1.42 for predicting no change", "least_change_taken_as_resolved": "0.95 eV"}}}, "known_limit": "Our DFT code often warns that a k-mesh, which is shifted off Γ, lacks the crystal's symmetry. For 107 bulk crystals with that warning, the HSE06 gaps were within 0.1 eV of VASP's. Its effect on the slabs is untested.", "warnings": ["Spin–orbit coupling may close or invert ScNiBi's gap, which these edges don't allow for, so they may be out by a few tenths of an eV.", "Nothing tests how far the two crystals would react in time, or whether this interface could be grown. Other faces, endings or oxygen contents can give very different values."], "substrate": {"formula": "MgO", "space_group": "Fm-3m", "lattice_lengths_A": [4.185, 4.185, 4.185], "face": "(100)", "cells_in_the_ending": 1, "outer_planes_before_relaxing": "MgO, MgO at 2.1 Å", "on_the_relaxed_bare_face": "each element's outermost atom lies at a depth of 0.0 Å for O and 0.0 Å for Mg", "hse06_gap_eV": 6.69, "r2scan_rvv10_gap_without_spin_orbit_coupling_eV": 5.78, "spin_orbit_coupling_included": false, "bare_ionisation_energy_eV": 6.3, "bare_electron_affinity_eV": -0.39}, "film": {"formula": "ScNiBi", "space_group": "F-43m", "lattice_lengths_A": [6.195, 6.195, 6.195], "face": "(110)", "cells_in_the_ending": 1, "outer_planes_before_relaxing": "ScNiBi, ScNiBi at 2.2 Å", "on_the_relaxed_bare_face": "each element's outermost atom lies at a depth of 0.0 Å for Bi, 0.4 Å for Sc and 0.4 Å for Ni", "note": "The lattice lengths are the unstrained crystal's, and the bare levels the strained film's.", "hse06_gap_eV": 0.2, "r2scan_rvv10_gap_without_spin_orbit_coupling_eV": 0.26, "spin_orbit_coupling_included": true, "bare_ionisation_energy_eV": 3.89, "bare_electron_affinity_eV": 3.68}, "fit": "2 cells of ScNiBi(110) on 6 of MgO(100), with [001] along [011], in 52.5 Å² and 174 atoms; the film is strained by +1.3% and −4.5% in the plane and +1.2% along its normal", "values": {"valence_offset_eV": 4.17, "conduction_offset_eV": -2.32, "work_of_separation_J_per_m2": 0.67, "shortest_distance_across_A": 2.29, "interface_dipole_eV": 1.76, "alignment": "straddling (type I), with the lower conduction edge in ScNiBi and the higher valence edge in ScNiBi"}, "standard_errors": {}, "definitions": {"valence_offset_eV": "The film's valence edge less the substrate's.", "conduction_offset_eV": "The film's conduction edge less the substrate's.", "work_of_separation_J_per_m2": "The energy to part the interface into two relaxed slabs, with the film still strained.", "shortest_distance_across_A": "The shortest distance between an atom of the substrate and one of the film.", "interface_dipole_eV": "How far joining raises the film's levels against the substrate's, from where a common vacuum level puts them."}, "search": ["the learned potential PET-MAD, with D3's dispersion, relaxed 32 placings, and has a work of separation of 0.82 J/m² for this one", "MgO ends, before relaxing and in one cell of its face, in MgO, MgO at 2.1 Å", "ScNiBi ends, before relaxing and in one cell of its face, in ScNiBi, ScNiBi at 2.2 Å"], "other_endings": [], "bonding": "shortest distance across 2.29 Å (Sc–O, the film's atom first); contacts within 1.17 times their covalent radii and 0.7 Å of both atoms' shortest: Sc–O 3.8 per nm² at 2.29 Å, Ni–Mg 1.9 per nm² at 2.88 Å, Bi–Mg 7.6 per nm² at 3.18–3.26 Å", "structure": {"cell_A": [[5.918, 0.0, 0.0], [0.0, 8.877, 0.0], [0.0, 0.0, 56.0]], "symbols": "Mg O Mg O Mg O Mg O Mg O Mg O Mg O Mg O Mg O Mg O Mg O Mg O Mg O Mg O Mg O Mg O Mg O Mg O Mg O Mg O Mg O Mg O Mg O Mg O Mg O Mg O Mg O Mg O Mg O Mg O Mg O Mg O Mg O Mg O Mg O Mg O Mg O Mg O Mg O Mg O Mg O Mg O Mg O Mg O Mg O Mg O Mg O Mg O Mg O Mg O Mg O Mg O Mg O Mg O Sc Ni Bi Sc Ni Bi Sc Ni Bi Sc Ni Bi Sc Ni Bi Sc Ni Bi Sc Ni Bi Sc Ni Bi Sc Ni Bi Sc Ni Bi Sc Ni Bi Sc Ni Bi Sc Ni Bi Sc Ni Bi Sc Ni Bi Sc Ni Bi Sc Ni Bi Sc Ni Bi Sc Ni Bi Sc Ni Bi Sc Ni Bi Sc Ni Bi", "substrate_atoms": 108, "positions_from_the_learned_potential_A": [[5.92, 8.88, 7.05], [1.48, 1.48, 7.03], [1.48, 1.48, 9.14], [5.92, 8.88, 9.16], [2.96, 2.96, 11.23], [1.48, 1.48, 11.25], [1.48, 1.48, 13.33], [0.0, 2.96, 13.33], [0.0, 0.0, 15.43], [1.48, 1.48, 15.43], [1.48, 1.48, 17.52], [2.96, 0.0, 17.52], [5.92, 8.88, 19.62], [1.48, 1.48, 19.61], [1.48, 1.48, 21.68], [5.9, 8.86, 21.69], [0.05, 0.05, 23.83], [1.5, 1.48, 23.68], [5.92, 2.96, 7.05], [1.48, 4.44, 7.03], [1.48, 4.44, 9.14], [5.92, 2.96, 9.16], [2.96, 5.92, 11.23], [1.48, 4.44, 11.25], [1.48, 4.44, 13.33], [0.0, 5.92, 13.33], [0.0, 2.96, 15.43], [1.48, 4.44, 15.43], [1.48, 4.44, 17.52], [2.96, 2.96, 17.52], [5.91, 2.96, 19.62], [1.48, 4.45, 19.61], [1.47, 4.46, 21.72], [5.9, 2.97, 21.69], [0.05, 2.91, 23.83], [1.48, 4.44, 23.69], [5.92, 5.92, 7.05], [1.48, 7.4, 7.03], [1.48, 7.4, 9.14], [5.92, 5.92, 9.16], [2.96, 8.88, 11.23], [1.48, 7.4, 11.25], [1.48, 7.4, 13.33], [0.0, 8.88, 13.33], [0.0, 5.92, 15.43], [1.48, 7.4, 15.43], [1.48, 7.4, 17.52], [2.96, 5.92, 17.52], [5.92, 5.92, 19.62], [1.48, 7.39, 19.61], [1.47, 7.38, 21.72], [5.87, 5.92, 21.72], [0.06, 5.92, 24.07], [1.48, 7.39, 23.69], [2.96, 8.88, 7.05], [4.44, 1.48, 7.03], [4.44, 1.48, 9.14], [2.96, 8.88, 9.16], [5.92, 2.96, 11.23], [4.44, 1.48, 11.25], [4.44, 1.48, 13.33], [2.96, 2.96, 13.33], [2.96, 0.0, 15.43], [4.44, 1.48, 15.43], [4.44, 1.48, 17.52], [5.92, 8.88, 17.52], [2.96, 8.87, 19.62], [4.44, 1.48, 19.6], [4.44, 1.48, 21.72], [2.98, 8.86, 21.69], [2.92, 0.03, 23.82], [4.44, 1.48, 23.78], [2.96, 2.96, 7.05], [4.44, 4.44, 7.03], [4.44, 4.44, 9.14], [2.96, 2.96, 9.16], [5.92, 5.92, 11.23], [4.44, 4.44, 11.25], [4.44, 4.44, 13.33], [2.96, 5.92, 13.33], [2.96, 2.96, 15.43], [4.44, 4.44, 15.43], [4.44, 4.44, 17.52], [5.92, 2.96, 17.52], [2.96, 2.96, 19.62], [4.44, 4.44, 19.59], [4.45, 4.44, 21.69], [2.98, 2.98, 21.69], [2.92, 2.93, 23.82], [4.43, 4.37, 24.19], [2.96, 5.92, 7.05], [4.44, 7.4, 7.03], [4.44, 7.4, 9.14], [2.96, 5.92, 9.16], [5.92, 8.88, 11.23], [4.44, 7.4, 11.25], [4.44, 7.4, 13.33], [2.96, 8.88, 13.33], [2.96, 5.92, 15.43], [4.44, 7.4, 15.43], [4.44, 7.4, 17.52], [5.92, 5.92, 17.52], [2.96, 5.92, 19.62], [4.44, 7.39, 19.59], [4.45, 7.39, 21.68], [3.01, 5.92, 21.74], [2.9, 5.92, 23.91], [4.43, 7.47, 24.2], [4.61, 8.15, 48.6], [0.17, 1.49, 48.58], [1.64, 3.71, 48.97], [1.53, 1.48, 46.6], [3.01, 8.14, 46.54], [4.48, 1.49, 46.51], [4.5, 8.14, 44.33], [0.06, 1.48, 44.32], [1.54, 8.14, 44.34], [1.54, 1.48, 42.13], [3.02, 8.14, 42.13], [4.5, 1.48, 42.13], [4.5, 3.7, 39.92], [0.06, 1.48, 39.92], [1.54, 8.14, 39.92], [1.54, 1.48, 37.7], [3.02, 3.7, 37.7], [4.5, 1.48, 37.7], [4.5, 8.14, 35.49], [0.06, 1.48, 35.49], [1.54, 3.7, 35.49], [1.54, 1.48, 33.27], [3.02, 8.14, 33.27], [4.5, 1.48, 33.27], [4.5, 8.17, 31.05], [0.04, 1.49, 31.04], [1.54, 8.15, 31.08], [1.49, 1.49, 28.83], [3.02, 8.14, 28.91], [4.45, 1.49, 28.77], [4.53, 7.89, 26.42], [0.07, 1.49, 26.71], [1.58, 8.15, 26.68], [4.61, 3.71, 48.6], [0.17, 5.93, 48.58], [1.64, 8.14, 48.97], [1.53, 5.92, 46.6], [3.01, 3.71, 46.54], [4.48, 5.93, 46.51], [4.5, 3.7, 44.33], [0.06, 5.92, 44.32], [1.54, 3.71, 44.34], [1.54, 5.92, 42.13], [3.02, 3.7, 42.13], [4.5, 5.92, 42.13], [4.5, 8.14, 39.92], [0.06, 5.92, 39.92], [1.54, 3.7, 39.92], [1.54, 5.92, 37.7], [3.02, 8.14, 37.7], [4.5, 5.92, 37.7], [4.5, 3.7, 35.49], [0.06, 5.92, 35.49], [1.54, 8.14, 35.49], [1.54, 5.92, 33.27], [3.02, 3.7, 33.27], [4.5, 5.92, 33.27], [4.5, 3.68, 31.06], [0.07, 5.92, 31.09], [1.54, 3.69, 31.08], [1.55, 5.93, 28.89], [3.02, 3.7, 28.91], [4.48, 5.92, 28.91], [4.53, 3.95, 26.43], [0.11, 5.93, 26.84], [1.58, 3.7, 26.68]], "relaxed_positions_A": [[5.92, 8.88, 7.05], [1.48, 1.48, 7.03], [1.48, 1.48, 9.14], [5.92, 8.88, 9.16], [2.96, 2.96, 11.23], [1.48, 1.48, 11.25], [1.48, 1.48, 13.33], [0.0, 2.96, 13.33], [0.0, 0.0, 15.43], [1.48, 1.48, 15.43], [1.48, 1.48, 17.52], [2.96, 0.0, 17.52], [5.92, 8.88, 19.62], [1.48, 1.48, 19.62], [1.49, 1.48, 21.71], [5.9, 8.86, 21.72], [0.06, 0.04, 23.84], [1.49, 1.48, 23.72], [5.92, 2.96, 7.05], [1.48, 4.44, 7.03], [1.48, 4.44, 9.14], [5.92, 2.96, 9.16], [2.96, 5.92, 11.23], [1.48, 4.44, 11.25], [1.48, 4.44, 13.33], [0.0, 5.92, 13.33], [0.0, 2.96, 15.43], [1.48, 4.44, 15.43], [1.48, 4.44, 17.52], [2.96, 2.96, 17.52], [5.92, 2.96, 19.62], [1.48, 4.45, 19.63], [1.48, 4.45, 21.73], [5.9, 2.98, 21.72], [0.06, 2.92, 23.84], [1.49, 4.45, 23.71], [5.92, 5.92, 7.05], [1.48, 7.4, 7.03], [1.48, 7.4, 9.14], [5.92, 5.92, 9.16], [2.96, 8.88, 11.23], [1.48, 7.4, 11.25], [1.48, 7.4, 13.33], [0.0, 8.88, 13.33], [0.0, 5.92, 15.43], [1.48, 7.4, 15.43], [1.48, 7.4, 17.52], [2.96, 5.92, 17.52], [5.92, 5.92, 19.62], [1.48, 7.39, 19.63], [1.48, 7.39, 21.73], [5.87, 5.92, 21.75], [0.07, 5.92, 23.97], [1.49, 7.39, 23.71], [2.96, 8.88, 7.05], [4.44, 1.48, 7.03], [4.44, 1.48, 9.14], [2.96, 8.88, 9.16], [5.92, 2.96, 11.23], [4.44, 1.48, 11.25], [4.44, 1.48, 13.33], [2.96, 2.96, 13.33], [2.96, 0.0, 15.43], [4.44, 1.48, 15.43], [4.44, 1.48, 17.52], [5.92, 8.88, 17.52], [2.97, 8.88, 19.62], [4.44, 1.48, 19.61], [4.44, 1.48, 21.74], [2.99, 8.86, 21.72], [2.92, 0.03, 23.86], [4.45, 1.48, 23.83], [2.96, 2.96, 7.05], [4.44, 4.44, 7.03], [4.44, 4.44, 9.14], [2.96, 2.96, 9.16], [5.92, 5.92, 11.23], [4.44, 4.44, 11.25], [4.44, 4.44, 13.33], [2.96, 5.92, 13.33], [2.96, 2.96, 15.43], [4.44, 4.44, 15.43], [4.44, 4.44, 17.52], [5.92, 2.96, 17.52], [2.97, 2.96, 19.62], [4.44, 4.44, 19.61], [4.45, 4.44, 21.69], [2.99, 2.98, 21.72], [2.92, 2.93, 23.86], [4.45, 4.39, 24.26], [2.96, 5.92, 7.05], [4.44, 7.4, 7.03], [4.44, 7.4, 9.14], [2.96, 5.92, 9.16], [5.92, 8.88, 11.23], [4.44, 7.4, 11.25], [4.44, 7.4, 13.33], [2.96, 8.88, 13.33], [2.96, 5.92, 15.43], [4.44, 7.4, 15.43], [4.44, 7.4, 17.52], [5.92, 5.92, 17.52], [2.97, 5.92, 19.62], [4.44, 7.39, 19.61], [4.45, 7.4, 21.69], [3.02, 5.92, 21.76], [2.91, 5.92, 23.93], [4.45, 7.45, 24.26], [4.5, 8.14, 48.61], [0.06, 1.49, 48.59], [1.52, 3.7, 48.97], [1.41, 1.48, 46.6], [2.89, 8.14, 46.55], [4.36, 1.49, 46.51], [4.38, 8.14, 44.33], [-0.05, 1.48, 44.33], [1.42, 8.14, 44.34], [1.42, 1.48, 42.14], [2.9, 8.14, 42.14], [4.38, 1.48, 42.14], [4.38, 3.7, 39.92], [-0.06, 1.48, 39.92], [1.42, 8.14, 39.92], [1.42, 1.48, 37.71], [2.9, 3.7, 37.71], [4.38, 1.48, 37.71], [4.38, 8.14, 35.49], [-0.06, 1.48, 35.49], [1.42, 3.7, 35.49], [1.42, 1.48, 33.28], [2.9, 8.14, 33.28], [4.38, 1.48, 33.28], [4.4, 8.16, 31.06], [-0.06, 1.48, 31.06], [1.44, 8.14, 31.07], [1.4, 1.48, 28.87], [2.95, 8.13, 28.91], [4.35, 1.48, 28.78], [4.51, 7.97, 26.49], [-0.04, 1.48, 26.71], [1.55, 8.19, 26.64], [4.5, 3.71, 48.61], [0.06, 5.93, 48.59], [1.52, 8.14, 48.97], [1.41, 5.92, 46.6], [2.89, 3.7, 46.55], [4.36, 5.92, 46.51], [4.38, 3.7, 44.33], [-0.05, 5.92, 44.33], [1.42, 3.7, 44.34], [1.42, 5.92, 42.14], [2.9, 3.7, 42.14], [4.38, 5.92, 42.14], [4.38, 8.14, 39.92], [-0.06, 5.92, 39.92], [1.42, 3.7, 39.92], [1.42, 5.92, 37.71], [2.9, 8.14, 37.71], [4.38, 5.92, 37.71], [4.38, 3.7, 35.49], [-0.06, 5.92, 35.49], [1.42, 8.14, 35.49], [1.42, 5.92, 33.28], [2.9, 3.7, 33.28], [4.38, 5.92, 33.28], [4.4, 3.69, 31.06], [-0.04, 5.92, 31.08], [1.44, 3.7, 31.07], [1.45, 5.92, 28.88], [2.95, 3.71, 28.91], [4.38, 5.92, 28.87], [4.51, 3.87, 26.49], [0.12, 5.92, 26.85], [1.55, 3.65, 26.64]], "largest_force_eV_per_A": 0.065}, "run_times": ["structure search with the learned potential PET-MAD and D3 (174 atoms): 166 s on 16 vCPUs (Intel Xeon).", "r²SCAN+rVV10 potentials and edges of a bulk crystal in our DFT code, 2 runs (2 to 3 atoms): 6 to 10 s each on 16 vCPUs (AMD EPYC, Intel Xeon).", "HSE06 band edges of a bulk crystal in our DFT code, 2 runs (2 to 3 atoms): 4 to 7 s each on 16 vCPUs (AMD EPYC).", "r²SCAN+rVV10 relaxation of a slab in our DFT code, 3 runs (66 to 174 atoms): 94 to 1,075 s each on 16 vCPUs (AMD EPYC, Intel Xeon).", "r²SCAN+rVV10 single point of a slab in our DFT code, 3 runs (66 to 174 atoms): 55 to 407 s each on 16 vCPUs (AMD EPYC)."]}